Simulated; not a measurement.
{"reaction": "MoO2Br2 + SiH2Cl2 → MoO2(SiHCl2)Br + HBr", "what": "Silylation in the gas: the SiHCl2 of SiH2Cl2 takes the place of Br on Mo, and that leaves with its H.", "about": "One reaction of two uncharged molecules in the gas. The first is a precursor for atomic layer or chemical vapour deposition, a fragment of one or the product of its earlier exchanges, and the other a co-reactant, etchant, by-product or radical that it may meet. Such reactions run where doses overlap, and are only analogues of those on a surface. The reaction was listed by rule, so the same pair may react faster in another way, and its molecules may never have been made. Each is taken as a monomer, though some, such as BH3 and many of Al's, dimerise. Formulas show which atoms are joined, and no multiple bonds.", "method": {"program": "PySCF 2.15.1, in Gaussian basis sets with density fitting. Elements beyond Kr have scalar-relativistic core potentials, and lighter ones no relativity.", "search": "The learned potential OrbMol-v2 searched each molecule's shapes, conformers and spins. It sought the path from random guesses with the bonds half made, and by drawing the free molecules together, and followed each saddle down on both sides. Isomers of one complex are taken to interconvert freely.", "structures": "The lowest few forms of each molecule and the lowest path's saddles were relaxed in ωB97X-D3(BJ), in def2-TZVP with def2-SVP on C and H. So were that path's intermediates, and the reactants' complex and the deepest one where the potential binds them by over 34 kJ/mol, in one whole spin. That functional also gave the harmonic vibrations (by finite differences), the dipoles, the Mayer bond orders and the Hirshfeld charges, whose free atoms are spherical, spin-restricted Hartree–Fock ones.", "energies": "Single points on those structures in def2-TZVPD, with no counterpoise correction. ωB97M-V is the main method, and each molecule has the spin that is lowest in it. Open shells are unrestricted, and so is a singlet saddle, pair's complex or molecule with a partly filled d shell, where ωB97X-D3(BJ) finds that lower. Those states were tested for stability only in that functional, from which the others start. The d⁰ molecules of Cr, Ru and Os were tested too, unless a doubt says otherwise, but are taken as open shells only where all four functionals prefer that by 8 kJ/mol or more, since exact exchange favours it. Other singlet molecules are restricted and untested. r²SCAN has no exact exchange, and usually puts barriers too low. Spin–orbit coupling is left out, but for the levels of free O, OH and halogen atoms, which are from separate first-order PBE0 runs in our DFT code.", "CCSD(T)": "On restricted Hartree–Fock orbitals with a frozen core, in def2-TZVPP, plus MP2's change on going to def2-QZVPP. It isn't extrapolated to a complete basis. Transition metals' outer s and p shells, and the d shells of Ga to Br and In to I, are correlated in these valence bases with no counterpoise correction, which overbinds their saddles and complexes (by up to 26 kJ/mol, or 39%, in a few tests in MP2).", "thermal_terms": "Ideal gases at 1 bar, of rigid rotors with unscaled harmonic vibrations, each in one conformer. The entropy of modes under about 100 cm⁻¹ is damped by Grimme's formula. All the methods share these terms.", "rates": "Transition-state theory from the free reactants over each saddle, with Eckart's tunnelling. That is in series with their meeting, as hard spheres 5 Å across, and with the products' parting, by detailed balance with such a meeting (or for a single product, with its falling apart at kT/h). They're forward rates, in the limit of high pressure, with any complex in a steady state. An error of 10 kJ/mol changes one eightfold at 300 °C. The shared entropies' error can be tenfold too, and isn't in the spread."}, "known_errors": ["Against measurements on small molecules, ωB97M-V missed three of our five marks. Its reaction enthalpies are off by 7 kJ/mol on average (8%) in 27 cases with no transition metal, which passed, and by 20 (24%) in 14 with one, which missed. Its 16 rates of abstraction are off threefold on average, which passed. Its 12 other rates are off twentyfold, and their changes between like cases by 106%, which missed. The worst are its only two of transition metals: Ti(NMe2)4 with NH3 is ten million times too slow, for no known reason, and Fe(CO)4 with H2, which changes spin, 20,000 times too fast. Its 20 activation energies are off by 7 kJ/mol (42%), which missed. In that order CCSD(T), which lacks that Ti case, is off by 6%, 16%, elevenfold, eightfold and 21%. Four more cases have no calculated rate. Nearly all the rates are of silanes and germanes, and none is of Mo, W, Ru, Rh or Ir, nor of an exchange between centres, a silylation, an addition to an oxo or a transfer of O.", "In 47 random cases with a rate, most of them small, a separate search from other random starts gave one over ten times higher in 1 (2%), by 300,000 times, and over ten times lower in 2.", "DFT refines only the potential's lowest saddle for a stage, unless that fails. "], "molecules": {"MoO2Br2": {"spin": "singlet", "reacting_bonds": ["Mo–Br 2.38 Å, order 1.03"], "charges_e": ["Mo +0.83"], "dipole_D": 1.25, "symmetry_number": 2}, "SiH2Cl2": {"spin": "singlet", "reacting_bonds": ["H–Si 1.47 Å, order 0.94"], "dipole_D": 1.23, "symmetry_number": 2}, "MoO2(SiHCl2)Br": {"spin": "singlet", "reacting_bonds": ["Mo–Si 2.53 Å, order 0.89"], "charges_e": ["Mo +0.74"], "dipole_D": 0.73, "symmetry_number": 1}, "HBr": {"spin": "singlet", "reacting_bonds": ["H–Br 1.42 Å, order 0.99"], "dipole_D": 0.95, "symmetry_number": 1}}, "reaction_enthalpy_at_298_K_kJ_mol": {"ωB97M-V": 114.9, "PW6B95-D3(BJ)": 118.3, "PBE0-D3(BJ)": 114.3, "r²SCAN-D4": 129.2, "CCSD(T)": 121.2, "range": "14.9 kJ/mol, 12% of their mean size", "signs": "agree"}, "of_which_zero_point_kJ_mol": -7.3, "reaction_entropy_at_298_K_J_mol_K": -9.0, "ωB97M-V_reaction_free_energy_at_1_bar_kJ_mol": {"100 °C": 119.0, "200 °C": 121.0, "300 °C": 122.9, "400 °C": 124.9}, "paths": [{"whole_spin": "singlet", "tries": 192, "path": "The lowest found. A lower one may exist.", "stages": [{"saddle_between": "the reactants' complex and the products' complex, by descents in DFT", "imaginary_mode_cm-1": "453i", "enthalpy_over_the_free_reactants_at_298_K_kJ_mol": {"ωB97M-V": 167.3, "PW6B95-D3(BJ)": 159.3, "PBE0-D3(BJ)": 147.5, "r²SCAN-D4": 158.1, "CCSD(T)": 162.9, "range": "19.8 kJ/mol, 12% of their mean size", "signs": "agree"}, "of_which_zero_point_kJ_mol": -6.8, "entropy_at_298_K_J_mol_K": -157.4, "parting": ["Mo–Br 2.74 Å, order 0.53", "H–Si 2.03 Å, order 0.12"], "forming": ["Mo–Si 2.64 Å, order 0.72", "H–Br 1.53 Å, order 0.64"], "other_bonds_between_the_two": ["Mo–H 2.09 Å, order 0.16"], "charge_on_the_first_reactants_atoms_e": -0.04, "structure_Å": "Mo 0.00 0.00 0.00; Br -1.75 2.11 -0.08; Br -1.34 -0.69 -1.92; O 1.50 0.49 -0.51; O 0.19 -1.39 0.91; Cl 0.69 2.85 2.81; Si 0.38 0.85 2.47; H 1.59 0.13 2.89; H -0.72 1.70 0.97; Cl -1.25 0.25 3.53"}]}], "rates": {"°C": [100, 200, 300, 400], "log10_rate_constant_cm3_per_molecule_and_s": {"ωB97M-V": [-38.1, -33.1, -29.8, -27.5], "PW6B95-D3(BJ)": [-37.0, -32.2, -29.1, -26.8], "PBE0-D3(BJ)": [-35.4, -30.9, -28.0, -25.9], "r²SCAN-D4": [-36.8, -32.1, -29.0, -26.8], "CCSD(T)": [-37.5, -32.6, -29.4, -27.1], "range": [2.7, 2.2, 1.8, 1.6]}, "ωB97M-V_log10_chance_per_collision": [-28.5, -23.6, -20.3, -18.0], "ωB97M-V_limited_at_300_°C_by": "a saddle", "ωB97M-V_tunnelling_factor_at_the_highest_saddle": [1.1, 1.1, 1.1, 1.0]}, "doubts": ["Some of these results are doubtful; see the notes after them."], "notes_on_the_results": {"doubts": ["In ωB97X-D3(BJ) MoO2(SiHCl2)Br has a singlet form at least 45 kJ/mol lower, in which a new Si–O bond has formed, so it may not last."]}, "run_times": ["search over shapes, conformers and spins, with the learned potential OrbMol-v2, 4 runs (2 to 8 atoms): 13 to 23 s each on 4 vCPUs (AMD EPYC, Intel Xeon).", "ωB97X-D3(BJ) relaxations and vibrations, and single points in four functionals, in PySCF, 2 runs (5 to 8 atoms): 280 to 1,284 s each on 8 vCPUs (AMD EPYC).", "ωB97X-D3(BJ) relaxations and vibrations, and single points in four functionals, in PySCF, 2 runs (2 to 5 atoms): 10 to 66 s each on 4 vCPUs (AMD EPYC).", "search for a reaction's path, with the learned potential OrbMol-v2, 2 runs (10 atoms): 140 to 402 s each on 16 vCPUs (AMD EPYC, Intel Xeon).", "ωB97X-D3(BJ) saddle search and vibrations, and single points in four functionals, in PySCF (10 atoms): 3,295 s on 16 vCPUs (AMD EPYC).", "CCSD(T) in a triple-zeta basis, and MP2 in that and a quadruple-zeta one, in PySCF (10 atoms): 2,302 s on 32 vCPUs (AMD EPYC).", "CCSD(T) in a triple-zeta basis, and MP2 in that and a quadruple-zeta one, in PySCF (5 atoms): 796 s on 8 vCPUs (AMD EPYC).", "CCSD(T) in a triple-zeta basis, and MP2 in that and a quadruple-zeta one, in PySCF, 2 runs (2 to 5 atoms): 6 to 63 s each on 4 vCPUs (AMD EPYC).", "CCSD(T) in a triple-zeta basis, and MP2 in that and a quadruple-zeta one, in PySCF (8 atoms): 1,923 s on 16 vCPUs (AMD EPYC)."]}